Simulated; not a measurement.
{"formula": "Rb4RuH6", "space_group": "R-3c", "property": "effective masses", "method": {"name": "r²SCAN without spin–orbit coupling or phonons, as the bare bands' conductivity masses, averaged over each edge's carriers at 300 K", "program": "The DFT code and BoltzTraP2 26.3.1"}, "notes": ["A carrier's mass is the harmonic mean over directions.", "The distance to the next band is the least at one k-point, among the states within 0.1 eV of the edge."], "caution": "Some of these results are doubtful; see the notes after them.", "values": {"electron_mass_mₑ": 0.56, "electron_masses_by_direction_mₑ": {"in the ab plane": 0.62, "along c": 0.46}, "electron_density_of_states_mass_mₑ": 0.55, "effective_density_of_conduction_states_at_300_K_per_cm3": 1e+19, "conduction_bottom_at": "Γ", "distance_to_the_next_conduction_band_eV": 0.93, "hole_mass_mₑ": 4.6, "hole_masses_by_direction_mₑ": {"in the ab plane": 32, "along c": 1.7}, "hole_density_of_states_mass_mₑ": 7.9, "effective_density_of_valence_states_at_300_K_per_cm3": 5.6e+20, "valence_top_at": "Γ", "distance_to_the_next_valence_band_eV": 0.01}, "structure": {"cell": {"a": 10.548, "c": 13.595}, "sites": [["Rb", "6a", 0, 0, 0.25], ["Rb", "18e", 0.3664, 0, 0.25], ["Ru", "6b", 0, 0, 0], ["H", "36f", 0.0147, 0.1442, 0.4254]], "relaxed_in": "r²SCAN", "starting_structure": "a guess, made by putting other elements into another crystal's structure, and relaxing or resizing it with learned potentials"}, "ground_state": {"method": "r²SCAN", "program": "dft", "energy_above_hull_meV_per_atom": 40, "magnetic_order": "none"}, "notes_on_the_results": {"notes": ["The gap of these bands, 0.71 eV, is well under HSE06's with spin–orbit coupling, 1.61, but HSE06 can overstate the gaps of such compounds, so either may be the nearer.", "The remaining notes are on the crystal's structure and ground state.", "At its size, the gap in r²SCAN is typically 20 to 40% too narrow, by our tests, and can be under half the real one."], "on_the_method": {"known_error": "We have no test on bands as narrow as its holes', whose masses depend strongly on the functional, and whose real carriers often hop as small polarons."}}, "run_times": {"this_property": ["r²SCAN single point with band energies, 6 runs (22 atoms, 54 k-points): from 4 s (bands at 23 k-points) to 16 s (bands at 320 k-points) on 16 vCPUs (AMD EPYC), summing to 54 s.", "BoltzTraP2, band interpolation and Boltzmann transport (22 atoms, 7 bands, 404 irreducible k-points): 9 s on 4 vCPUs (AMD EPYC).", "Together these used 15 vCPU-minutes."]}}